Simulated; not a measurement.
{"subject": "Segregation of C to the Σ5 (210)[001] symmetric tilt boundary of Rh (fcc)", "series": ["Guests at the Σ5 (210)[001] symmetric tilt boundary of Rh (fcc), in which the guest changes", "C at the grain boundaries of Rh (fcc), in which the boundary changes", "C at the Σ5 (210)[001] symmetric tilt boundary of fcc metals, in which the host changes"], "method": "Plane-wave PAW r²SCAN, at a cutoff of 450 eV, with no spin–orbit coupling, zero-point energy or entropy. The periodic cell has 150 sites and one guest for every 0.81 nm² of the boundary, 8.5 Å from its images. Its size is fixed, and its second boundary, whose atoms are held, is 13.1 Å away. The learned potential PET-MAD proposed forms at the boundary from 62 starts. r²SCAN relaxed 7 of those forms, mostly the likeliest to be lowest. The perfect crystal, in a cell of 108 sites, was searched likewise. The starts had the guest both on sites and in holes, and an atom that it replaces goes to the perfect crystal. A guest beside a vacancy wasn't tried, and a large one may lie lower there. Relaxations ran to 0.015 eV/Å, looser than the program's default, on 5 k-points with a Gaussian smearing of 0.25 eV. Each energy is a single point on 25 k-points, at a smearing of 0.15 eV, with a search for lower electronic states, extrapolated to no smearing. In those the program solves a few k-points and interpolates to the rest, which isn't its default, and the search's trials take a coarser mesh. The other cells' meshes are about as dense. The other methods are such single points on r²SCAN's lowest structures, scaled to their own volume of Rh: PBEsol (390 eV, lengths × 0.9943) and RPBE (390 eV, lengths × 1.0142). Neighbours are an element's atoms up to 1.25 times as far as its nearest. A segregation energy is a form's energy less that of the guest's lowest form in the perfect crystal, so a negative one means that the boundary binds it. Whether the guest would dissolve or precipitate isn't tested.", "known_errors": "In our tests on 14 cases in metals, twice the area moved the lowest segregation energy by 0.04 eV on average (6% of the mean size, and at most 0.20 eV), and the change in the work of separation by 0.05 eV on average (5% of the mean size, and at most 0.39 eV). Harder searches on other potentials found a form over 0.05 eV lower, in the bulk or at the boundary, in none of 40 random cases, and on the faces in 1 of 40.", "lab_check": "This sort missed its lab check, of segregation energies in metals. Differences between guests' enthalpies in one metal were off by 0.43 eV, or 139% of their measured size. The median of three of our higher-energy boundaries stood for a polycrystal. Ours is the lowest site's energy at 0 K, while a measurement is made hot, and averages over many sites.", "clean_boundary": {"method": "r²SCAN", "crystal": "fcc", "sigma": 5, "disorientation_deg": 36.87, "energy_J_m2": 1.457, "excess_volume_A": 0.38, "work_of_separation_J_m2": 4.15, "roomiest_hole_radius_A": 2.2, "roomiest_hole_radius_in_the_bulk_A": 1.9, "repeat_in_coincidence_cells": 1, "found_by": "A search of 1,798 trials on interatomic potentials, ranked by the learned PET-MAD, varied the grains' slide, the boundary's number of atoms and its repeat, at the crystal's composition. r²SCAN relaxed the lowest candidates, and this is the lowest of those that ended soundly, or the simplest that ties with it."}, "in_the_perfect_crystal": [{"form": "interstitial", "r²SCAN": {"nearest_site_of_the_clean_cell_A": 1.9, "guest_to_neighbours_A": {"Rh": [2.0, 2.0, 2.0, 2.0, 2.0, 2.0]}, "guest_Voronoi_volume_A3": 8.0, "largest_move_of_the_host_A": 0.1, "guest_Bader_charge_e": -0.59}}, {"form": "off its site, with one Rh site left empty 1.9 Å away", "r²SCAN": {"site_without_the_guest": {"neighbours": "12 Rh at a mean 2.69 Å", "Voronoi_volume_A3": 13.7}, "guest_off_that_site_A": 1.86, "guest_to_neighbours_A": {"Rh": [1.96, 1.96, 1.96, 1.96, 2.0]}, "guest_Voronoi_volume_A3": 10.8, "largest_move_of_the_host_A": 0.08, "guest_Bader_charge_e": -0.52, "above_the_lowest_eV": 1.32}}], "at_the_boundary": [{"form": "interstitial, on the plane", "such_places_per_nm2": 6.19, "r²SCAN": {"nearest_site_of_the_clean_cell_A": 1.9, "guest_to_neighbours_A": {"Rh": [2.0, 2.0, 2.06, 2.06, 2.1, 2.12]}, "guest_Voronoi_volume_A3": 9.3, "largest_move_of_the_host_A": 0.1, "guest_Bader_charge_e": -0.59, "segregation_energy_eV": -1.05}}, {"form": "interstitial, 1.8 Å from the plane", "such_places_per_nm2": 6.19, "r²SCAN": {"nearest_site_of_the_clean_cell_A": 1.88, "guest_to_neighbours_A": {"Rh": [1.99, 2.0, 2.0, 2.01, 2.01, 2.11]}, "guest_Voronoi_volume_A3": 8.2, "largest_move_of_the_host_A": 0.11, "guest_Bader_charge_e": -0.6, "segregation_energy_eV": -0.57}}, {"form": "interstitial, 1.7 Å from the plane", "such_places_per_nm2": 6.19, "r²SCAN": {"nearest_site_of_the_clean_cell_A": 1.89, "guest_to_neighbours_A": {"Rh": [2.0, 2.0, 2.0, 2.0, 2.01, 2.12]}, "guest_Voronoi_volume_A3": 8.3, "largest_move_of_the_host_A": 0.11, "guest_Bader_charge_e": -0.6, "segregation_energy_eV": -0.55}}, {"form": "interstitial, on the plane", "such_places_per_nm2": 12.38, "r²SCAN": {"nearest_site_of_the_clean_cell_A": 1.67, "guest_to_neighbours_A": {"Rh": [1.93, 1.99, 2.0, 2.08, 2.1]}, "guest_Voronoi_volume_A3": 10.3, "largest_move_of_the_host_A": 0.31, "guest_Bader_charge_e": -0.52, "segregation_energy_eV": -0.46}}, {"form": "interstitial, 1.1 Å from the plane", "such_places_per_nm2": 6.19, "r²SCAN": {"nearest_site_of_the_clean_cell_A": 1.84, "guest_to_neighbours_A": {"Rh": [1.96, 1.97, 2.0, 2.0, 2.0]}, "guest_Voronoi_volume_A3": 9.7, "largest_move_of_the_host_A": 0.12, "guest_Bader_charge_e": -0.52, "segregation_energy_eV": -0.37}}, {"form": "interstitial, 1.0 Å from the plane", "such_places_per_nm2": 6.19, "r²SCAN": {"nearest_site_of_the_clean_cell_A": 1.85, "guest_to_neighbours_A": {"Rh": [1.96, 1.96, 1.99, 2.0, 2.0]}, "guest_Voronoi_volume_A3": 9.7, "largest_move_of_the_host_A": 0.12, "guest_Bader_charge_e": -0.52, "segregation_energy_eV": -0.35}}], "lowest_form": {"segregation_energy_eV": {"r²SCAN": -1.05, "PBEsol": -1.09, "RPBE": -0.89}, "agreement": "The methods agree on the sign. In r²SCAN, PBEsol and RPBE the boundary binds the guest. They span 0.20 eV, or 18% of the largest."}, "cohesion": {"method": "The cell is parted at the weakest cut that was found for the clean boundary (others may be as weak) by 13 Å of vacuum, with a dipole correction, and relaxed. The change in the work of separation is the guest's energy on the faces less that in its lowest form at the boundary (Rice and Wang's measure), so a positive one strengthens it and a negative one embrittles it. This is ideal brittle parting, with no plasticity, and it matters only as far as the guest gathers there. r²SCAN relaxed 3 of the potential's forms on the faces.", "lab_check": "This sort passed its lab check, of the sign of a guest's effect on cohesion in metals. Most of those measurements are loose, and the size of the change is unchecked.", "doubts": ["Some of these results are doubtful; see the notes after them."], "with_the_guest_in_its_lowest_form_on_or_just_under_either_face": {"form": "added, 0.2 Å beyond the outermost plane of a face", "r²SCAN": {"guest_to_neighbours_A": {"Rh": [1.92, 1.92, 1.93, 2.03]}, "largest_move_of_the_host_A": 0.15, "guest_Bader_charge_e": -0.49, "change_in_work_function_eV": 0.13, "segregation_energy_eV": -1.32}, "change_in_work_of_separation_eV_per_guest": {"r²SCAN": -0.27, "PBEsol": -0.22, "RPBE": -0.27}, "at_this_coverage": {"r²SCAN": {"J_m2": -0.05, "percent_of_the_clean_work": -1.3}}, "agreement": "The methods agree on the sign. In r²SCAN, PBEsol and RPBE it lowers the work of separation of the boundary. They span 0.05 eV, or 19% of the largest."}, "with_the_guest_left_where_that_cut_finds_it": "the same form", "notes_on_the_results": {"doubts": ["In r²SCAN, on the faces, the cell without the guest is magnetic, which may be an artefact."]}}, "structure": {"about": "The lowest form at the boundary, relaxed in r²SCAN, in Å, from the guest outwards. The boundary is normal to z.", "cell": [[9.502, -4.249, 0.0], [0.0, 8.498, 0.0], [0.0, 0.0, 26.248]], "atoms": "C 0.00 0.00 0.00; Rh -2.00 -0.04 0.00; Rh 2.00 -0.03 0.00; Rh 0.00 -0.88 -1.86; Rh 0.00 -0.91 1.85; Rh 0.00 1.72 1.21; Rh 0.00 1.74 -1.22; Rh 1.93 -2.60 -1.19; Rh -1.93 -2.60 -1.19; Rh -1.93 -2.64 1.18; Rh 1.93 -2.64 1.18; Rh 1.92 0.84 2.78; Rh -1.92 0.84 2.78; Rh 1.92 0.87 -2.79; Rh -1.92 0.87 -2.79; Rh 0.00 4.20 0.00; Rh -1.92 3.37 1.85; Rh 1.92 3.37 1.85; Rh 3.81 1.64 1.19; Rh -3.81 1.64 1.19; Rh -1.92 3.39 -1.86; Rh 3.80 -0.86 -1.86; Rh -3.80 -0.86 -1.86; Rh -3.80 -0.89 1.85; Rh 3.80 -0.89 1.85; Rh 3.80 1.68 -1.20; Rh -3.81 1.68 -1.20; Rh 0.00 -3.41 -2.74; Rh 0.00 -3.44 2.73; Rh 1.90 -1.67 -3.63; Rh -1.90 -1.67 -3.63; Rh 1.89 -1.71 3.62; Rh -1.90 -1.71 3.62; Rh 0.00 -0.02 4.44; Rh 0.00 0.02 -4.44; Rh 0.00 2.54 3.65; Rh 0.00 2.58 -3.66; Rh -3.82 4.20 0.00; Rh 3.82 -4.30 0.00; Rh 1.92 -5.10 -1.86; Rh 3.81 -3.40 -2.76; Rh 3.81 -3.44 2.75; Rh 3.80 2.54 3.63; Rh 3.80 -0.03 4.44; Rh -3.80 2.54 3.63; Rh -3.80 -0.03 4.44; Rh 3.80 0.01 -4.45; Rh -3.80 0.01 -4.45; Rh -3.80 2.58 -3.64; Rh 0.00 -2.53 -5.30; Rh 1.90 1.68 5.31; Rh -1.90 1.68 5.31; Rh 0.00 -2.57 5.29; Rh -1.90 1.72 -5.31; Rh 1.90 1.72 -5.32; Rh -1.90 4.23 4.43; Rh 1.90 -4.23 -4.44; Rh 1.90 -4.27 4.43; Rh -1.90 4.27 -4.44; Rh 1.90 -0.88 6.17; Rh -1.90 -0.88 6.18; Rh 1.90 -0.83 -6.18; Rh -1.90 -0.83 -6.18; Rh -3.81 5.06 2.75; Rh -3.81 5.10 -2.76; Rh 3.80 -2.53 -5.30; Rh -3.80 -2.53 -5.30; Rh 3.80 -2.57 5.30; Rh 0.00 0.81 6.97; Rh 0.00 0.86 -6.98; Rh 0.00 3.38 6.19; Rh 0.00 3.43 -6.20; Rh 3.80 -5.92 -3.64; Rh 3.80 0.81 6.96; Rh -3.80 0.81 6.96; Rh 1.90 -3.39 -6.97; Rh -1.90 -3.39 -6.97; Rh 3.80 0.86 -6.97; Rh -3.80 0.86 -6.97; Rh 1.90 -3.44 6.96; Rh -3.80 3.38 6.18; Rh -3.80 3.42 -6.18; Rh 0.00 -1.69 -7.85; Rh 0.00 -1.74 7.84; Rh 1.90 2.51 7.85; Rh -1.90 2.51 7.85; Rh 1.90 2.56 -7.85; Rh -1.90 2.56 -7.85; Rh -3.80 5.93 5.30; Rh -1.90 5.06 6.96; Rh 3.80 -5.08 -6.18; Rh 3.80 -5.12 6.18; Rh 3.80 -1.69 -7.85; Rh -3.80 -1.69 -7.85; Rh 3.80 -1.74 7.84; Rh -3.80 -1.74 7.84; Rh 1.90 -0.04 8.71; Rh -1.90 -0.04 8.71; Rh 1.90 0.01 -8.71; Rh -1.90 0.01 -8.71; Rh 0.00 1.64 9.51; Rh 0.00 1.70 -9.52; Rh 0.00 4.21 8.71; Rh 0.00 -4.23 -8.72; Rh 1.90 -2.55 -9.51; Rh -1.90 -2.55 -9.51; Rh -1.90 -2.61 9.50; Rh 1.90 -2.61 9.50; Rh 3.80 1.64 9.50; Rh -3.80 1.64 9.50; Rh 3.80 1.70 -9.51; Rh -3.80 1.70 -9.51; Rh -3.80 4.21 8.71; Rh 3.80 -4.24 -8.72; Rh -3.80 4.26 -8.71; Rh 3.80 -4.29 8.71; Rh 0.00 -0.83 -10.40; Rh 0.00 -0.88 10.39; Rh -1.90 3.37 10.40; Rh 1.90 3.37 10.40; Rh 3.80 -0.83 -10.40; Rh 3.80 -0.88 10.39; Rh -3.80 -0.88 10.39; Rh -3.80 -0.83 -10.40; Rh -1.90 3.42 -10.40; Rh 1.90 0.82 11.29; Rh -1.90 0.82 11.29; Rh 1.90 0.87 -11.30; Rh -1.90 0.87 -11.30; Rh 1.90 -5.08 -10.40; Rh 0.00 -3.38 -11.30; Rh 0.00 -3.43 11.29; Rh 1.90 -1.64 -11.94; Rh -1.90 -1.64 -11.94; Rh 0.00 2.54 11.94; Rh 1.90 -1.71 11.94; Rh -1.90 -1.71 11.94; Rh 0.00 2.60 -11.94; Rh 3.80 -3.38 -11.30; Rh 3.80 -3.43 11.29; Rh 3.80 2.54 11.94; Rh -3.80 2.54 11.94; Rh -3.80 2.60 -11.94; Rh -3.80 5.07 11.29; Rh -3.80 5.12 -11.30; Rh 0.00 0.01 -13.12; Rh 3.80 0.01 -13.12; Rh -3.80 0.01 -13.12; Rh 3.80 -5.89 -11.94; Rh 1.90 -4.24 -13.12; Rh -1.90 4.26 -13.12"}, "run_times": ["relaxations with the learned potential PET-MAD, which propose the guest's sites, 3 runs (108 to 150 atoms): 63 to 296 s each on 16 vCPUs (AMD EPYC, Intel Xeon).", "r²SCAN relaxation, 3 runs (108 to 109 atoms): 100 to 229 s each on 8 vCPUs (AMD EPYC).", "r²SCAN single point, with a search for lower electronic states, in the DFT code, 6 runs (108 to 151 atoms): 33 to 68 s each on one H200.", "PBEsol stresses of the perfect crystal, for its lattice, in the DFT code (1 atoms): 6 s on 16 vCPUs (AMD EPYC).", "PBEsol single point, with a search for lower electronic states, in the DFT code, 5 runs (109 to 151 atoms): 24 to 45 s each on one H100.", "PBEsol single point, with a search for lower electronic states, in the DFT code (108 atoms): 22 s on one H200.", "RPBE stresses of the perfect crystal, for its lattice, in the DFT code (1 atoms): 5 s on 16 vCPUs (AMD EPYC).", "RPBE single point, with a search for lower electronic states, in the DFT code, 4 runs (108 to 151 atoms): 19 to 59 s each on one H200.", "r²SCAN relaxation, 6 runs (150 to 151 atoms): 11 to 40 s each on one H200.", "r²SCAN relaxation, 7 runs (150 to 151 atoms): 205 to 273 s each on 16 vCPUs (AMD EPYC).", "r²SCAN relaxation, 2 runs (150 atoms): 20 to 38 s each on one H100.", "r²SCAN single point, with a search for lower electronic states, in the DFT code, 6 runs (150 to 151 atoms): 59 to 248 s each on one H100.", "RPBE single point, with a search for lower electronic states, in the DFT code, 2 runs (150 to 151 atoms): 27 to 33 s each on one H100."]}